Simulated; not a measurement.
{"series": "Adsorption of the methylsilanes on fluorinated α-Al₂O₃(0001), with 15.3 bridging F per nm²", "what_changes": "the number of methyl groups", "about": "These values are gathered from the members' own records, and the series may have further members that aren't given here. A pair of members is compared in the methods that have both. The methods disagree on it if two put it in opposite orders, each by more than any stated margin, and it's otherwise too close to tell if one is within that margin. Signs are counted likewise. A percentage is null where the mean size is within the margin. Agreement between methods doesn't show that they're right.", "quantities": [{"quantity": "adsorption energy, in eV", "methods_and_checks": ["Plane-wave PAW DFT, with one adsorbate in a periodic slab's cell. A learned potential proposed the poses, r²SCAN+rVV10 relaxed the best, and the other functionals took its lowest structure, which they relaxed again on metals and left as it was elsewhere, so another form may be lower in them. Each value is for the lowest structure found in which the adsorbate stays whole, counted from the clean slab and the free adsorbate, and is negative for binding. A member that reacted in every start, or in effect in its lowest structure, is missing. Reactions weren't searched for and no barrier was calculated, so a member with no remark on a lower product may be only metastable too. Members can also differ in their cell, as each one's coverage shows, and unlike surfaces in their slab's thickness and in how fully they're ended."], "members": [{"member": "SiH4", "note": "0.7 per nm²; no bond to the surface; its class is unchecked against measurements", "r²SCAN+rVV10": -0.16, "rev-vdW-DF2": -0.16, "RPBE-D3": -0.19, "HSE06-D3": -0.23, "ωB97M-V": -0.18}, {"member": "SiHMe3", "note": "0.7 per nm²; no bond to the surface; its class is unchecked against measurements", "r²SCAN+rVV10": -0.27, "rev-vdW-DF2": -0.25, "RPBE-D3": -0.3, "HSE06-D3": -0.37, "ωB97M-V": -0.31}, {"member": "SiMe4", "note": "0.7 per nm²; no bond to the surface; its class is unchecked against measurements", "r²SCAN+rVV10": -0.28, "rev-vdW-DF2": -0.25, "RPBE-D3": -0.33, "HSE06-D3": -0.39, "ωB97M-V": -0.31}], "agreement": {"margin": 0.05, "all methods": {"on_each_member's_sign": {"agree": 3, "disagree": 0}, "on_each_pair's_order": {"agree": 2, "disagree": 0, "too_close_to_tell": 1}}, "rev-vdW-DF2 against r²SCAN+rVV10": {"on_each_member's_sign": {"agree": 3, "disagree": 0}, "on_each_pair's_order": {"agree": 2, "disagree": 0, "too_close_to_tell": 1}, "mean_difference": 0.0167, "mean_absolute_difference_as_percent_of_the_mean_size": 7.0, "mean_absolute_difference_in_changes_between_members_as_percent_of_their_mean_size": 25.0}, "RPBE-D3 against r²SCAN+rVV10": {"on_each_member's_sign": {"agree": 3, "disagree": 0}, "on_each_pair's_order": {"agree": 2, "disagree": 0, "too_close_to_tell": 1}, "mean_difference": -0.0367, "mean_absolute_difference_as_percent_of_the_mean_size": 15.5, "mean_absolute_difference_in_changes_between_members_as_percent_of_their_mean_size": 16.7}, "HSE06-D3 against r²SCAN+rVV10": {"on_each_member's_sign": {"agree": 3, "disagree": 0}, "on_each_pair's_order": {"agree": 2, "disagree": 0, "too_close_to_tell": 1}, "mean_difference": -0.0933, "mean_absolute_difference_as_percent_of_the_mean_size": 39.4, "mean_absolute_difference_in_changes_between_members_as_percent_of_their_mean_size": 33.3}, "ωB97M-V against r²SCAN+rVV10": {"on_each_member's_sign": {"agree": 3, "disagree": 0}, "on_each_pair's_order": {"agree": 2, "disagree": 0, "too_close_to_tell": 1}, "mean_difference": -0.03, "mean_absolute_difference_as_percent_of_the_mean_size": 12.7, "mean_absolute_difference_in_changes_between_members_as_percent_of_their_mean_size": 16.7}}}]}